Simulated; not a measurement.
{"property": "binding of a point defect to a dislocation", "host": "W", "host_structure": "bcc", "dislocation": "1/2⟨111⟩ screw dislocation", "burgers_vector": "1/2⟨111⟩, 2.73 Å long", "line": "⟨111⟩", "defect": "Re in place of W", "series": ["Substitutes for W, and its vacancy, at the 1/2⟨111⟩ screw dislocation in W, by defect", "Re in place of W at the dislocations of W, by dislocation", "Substitutional Re at the 1/2⟨111⟩ screw dislocation in bcc elements, by host"], "definition": "The defect's energy in the perfect crystal less that at its best place found at the core, each over the same cell without it, so that a positive value means attraction. The defect is defined by the atoms added and removed, and may take any shape.", "cell": "A periodic cell of 693 atoms, 8.2 Å long along the line, has two straight dislocations of opposite sign. Each lies 24 Å from the nearest other, and the cell was strained to cancel its mean normal stresses across the line, which leaves shear stresses of up to 0.2 GPa. One dislocation takes the defect.", "method": "Plane-wave PAW DFT in our DFT code, at 0 K, with no vibrations or spin–orbit coupling. Every run has a cutoff of 330 eV (the middle of its fade, and below the program's default for many elements), with our DFT code's larger frozen core for W, and Gaussian smearing of 0.25 eV. PBEsol relaxed the structures, at its own lattice. The values in r²SCAN and RPBE are single points on those, scaled to each one's own volume. Each supercell's energy follows our DFT code's search for lower electronic states, magnetic ones included. The reference is a perfect supercell of 216 atoms with the same length along the line. Forces are under 0.02 eV/Å, with the atoms over 11 Å across the line from the defect held, on a 1×1×2 k-mesh that is shifted by a quarter step. Half-shifted meshes of 2×2×8 and 3×3×8 in the two cells, run from the same moments with no new search, change PBEsol's binding by -0.05 eV, which is added to each method's value. They also decide between places within 0.08 eV.", "search": "At the core the learned potential PET-MAD made 22 relaxations, from unlike sites and from random leaps. DFT relaxed 4 structures: the lowest of those and some sites picked for their strain or bonding. The perfect crystal was searched likewise, with 1 in DFT.", "known_errors": "This kind of calculation narrowly missed its check against measurements. r²SCAN gave 9 of 13 bindings within a factor of 1.5 (median error 18%), while H in Al, N in Fe, O in Ta and Ag in Al were 36 to 70% too weak. Differences between like cases had 13 of 16 signs right, but a median error of 53%, where 50% was allowed. That covers only the hosts Al, Fe, Ni, Cu, Ag, Ta and W. In a test with embedded-atom potentials, this cell bound a vacancy 0% more strongly in W and 6% more strongly in Fe than a cell over twice as wide. In 5 DFT repeats, a line at least half as long again changed the binding by 0.015 eV (3%) on average. In 11 random cases, a search twice as wide and from another seed changed none by over 0.03 eV (3%). On nine bindings in Al, Cu, Mo and W, eight of them in smaller cells, r²SCAN in VASP differed by 0.012 eV (2%) on average, and by at most 0.035 eV (9%). On 27 in Al, Nb and Ta it differed by 0.029 eV (4%) on average, and most for Fe, whose moments differed too: by 0.12 eV (14%) in Ta, and by 0.23 eV in Nb, where our DFT code found no binding. In 58 tests of r²SCAN, PBEsol and RPBE on small cells, these settings gave forces within 0.5% of those at 600 eV with the default cores.", "binding_energy_eV": {"PBEsol": 0.24, "r²SCAN": 0.22, "RPBE": 0.22}, "agreement": "All find attraction. They span 0.02 eV, or 9% of their mean size.", "by_place": {"about": "PBEsol's binding at each unlike place that it relaxed, on the relaxations' mesh, plus the finer meshes' change of the best place's binding. So the other rows can be 0.1 eV off.", "columns": ["x from the core's middle (Å)", "y", "the clean site's volume (% over the crystal's)", "nearest atoms", "binding (eV)"], "rows": [[0.0, 1.5, 3.4, "12 W at 2.65–3.23 Å", 0.24], [2.6, 1.5, 1.4, "12 W at 2.66–3.18 Å", 0.1], [-14.2, -9.7, 0.1, "14 W at 2.72–3.16 Å", -0.04], [-12.9, -12.0, 0.1, "14 W at 2.73–3.15 Å", -0.04, "between the dislocations"]]}, "structures_in_PBEsol": {"about": "Of the main states. Atoms are given in Å from the guest, with z along the line, and at the core y normal to {110}. The crystal's nearest neighbours are 2.73 Å apart. A Löwdin charge depends on its basis, and suits only a comparison of the two places.", "clean_core": {"atoms_unlike_the_crystal's_by_common_neighbour_analysis_in_2.73_ang_of_line": {"other": 3}}, "at_the_core": {"ang_from_the_core's_middle": 1.5, "clean_site's_Voronoi_volume_percent_over_the_crystal's": 3.4, "nearest_atoms": "12 W at 2.65–3.23 Å", "ang_off_its_site": 0.02, "host_atoms_that_moved_over_0.3_bonds": 0, "Lowdin_charge_e": 0.19, "moment_added_to_the_cell_muB": 0.0, "atoms": ["Re 0.00 0.00 0.00", "W -2.62 -0.01 -0.45", "W 2.63 -0.01 0.41", "W 0.00 -0.01 2.71", "W 0.01 -0.01 -2.72", "W 1.32 -2.27 0.89", "W -1.30 -2.27 -0.91", "W -1.29 2.22 1.06", "W 1.31 2.22 -1.08", "W 1.31 2.22 1.65", "W -1.29 2.22 -1.67", "W -1.31 -2.30 1.83", "W 1.33 -2.29 -1.85", "W -2.63 -0.02 2.29", "W 2.65 -0.02 -2.32"]}, "in_the_perfect_crystal": {"nearest_atoms": "14 W at 2.73–3.15 Å", "ang_off_its_site": 0.0, "host_atoms_that_moved_over_0.3_bonds": 0, "Lowdin_charge_e": 0.23, "moment_added_to_the_cell_muB": 0.0, "atoms": ["Re 0.00 0.00 0.00", "W 0.00 0.00 -2.73", "W 0.00 0.00 2.73", "W -1.29 -2.23 0.91", "W 1.29 -2.23 -0.91", "W 1.29 2.23 -0.91", "W -2.57 0.00 -0.91", "W 2.57 0.00 0.91", "W -1.29 2.23 0.91", "W 1.29 -2.22 1.82", "W -1.28 2.23 -1.82", "W -2.57 0.00 1.82", "W 2.57 0.00 -1.82", "W 1.28 2.23 1.82", "W -1.28 -2.23 -1.82"]}}, "run_times": ["PBEsol relaxation of the host alone in the dipole's cell, with a search for lower electronic states, in our DFT code (693 atoms): 180 s on one H200.", "a search of a defect's sites and shapes, with the learned potential PET-MAD, 2 runs (216 to 693 atoms): 85 to 95 s each on 16 vCPUs (AMD EPYC).", "PBEsol relaxation of the defect in the dipole's cell, with a search for lower electronic states, in our DFT code, 4 runs (693 atoms): 166 to 173 s each on one H100.", "PBEsol single point of the host alone in the dipole's cell, on a finer mesh, in our DFT code (693 atoms): 131 s on one H100.", "PBEsol single point of the defect in the dipole's cell, on a finer mesh, in our DFT code (693 atoms): 210 s on one H100.", "r²SCAN single point of the defect in the dipole's cell, with a search for lower electronic states, in our DFT code (693 atoms): 259 s on one H100.", "r²SCAN single point of the host alone in the dipole's cell, with a search for lower electronic states, in our DFT code (693 atoms): 254 s on one H200.", "RPBE single point of the defect in the dipole's cell, with a search for lower electronic states, in our DFT code (693 atoms): 144 s on one H100.", "RPBE single point of the host alone in the dipole's cell, with a search for lower electronic states, in our DFT code (693 atoms): 140 s on one H200.", "PBEsol relaxation of the host alone in the perfect supercell, with a search for lower electronic states, in our DFT code (216 atoms): 1,036 s on 8 vCPUs (AMD EPYC).", "PBEsol relaxation of the defect in the perfect supercell, with a search for lower electronic states, in our DFT code (216 atoms): 888 s on 8 vCPUs (AMD EPYC).", "PBEsol single point of the host alone in the perfect supercell, on a finer mesh, in our DFT code (216 atoms): 25 s on one H200.", "PBEsol single point of the defect in the perfect supercell, on a finer mesh, in our DFT code (216 atoms): 26 s on one H200.", "r²SCAN single point of the defect in the perfect supercell, with a search for lower electronic states, in our DFT code (216 atoms): 1,362 s on 8 vCPUs (AMD EPYC).", "r²SCAN single point of the host alone in the perfect supercell, with a search for lower electronic states, in our DFT code (216 atoms): 1,299 s on 8 vCPUs (AMD EPYC).", "RPBE single point of the defect in the perfect supercell, with a search for lower electronic states, in our DFT code (216 atoms): 798 s on 8 vCPUs (AMD EPYC).", "RPBE single point of the host alone in the perfect supercell, with a search for lower electronic states, in our DFT code (216 atoms): 767 s on 8 vCPUs (AMD EPYC)."]}